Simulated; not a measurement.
{"series": "Paramagnetic pairs with Al on a site of Si in 3C-SiC, at the charge -1", "what_changes": "its partner (a small v is a vacancy)", "about": "These values are gathered from the members' own records, and the series may have further members that aren't given here. A pair of members is compared in the methods that have both. The methods disagree on it if two put it in opposite orders, each by more than any stated margin, and it's otherwise too close to tell if one is within that margin. Signs are counted likewise. A percentage is null where the mean size is within the margin. Agreement between methods doesn't show that they're right.", "quantities": [{"quantity": "the principal hyperfine coupling of ¹³C, for the shell and along the axis where it's largest in HSE06, in MHz", "methods_and_checks": ["These are calculated by DFT in VASP, in HSE06, a dielectric-dependent PBE0, r²SCAN and PBEsol, all at HSE06's static structure, with no spin–orbit coupling. Even in the hybrids, a small isotropic part can be off by tens of per cent or more for that reason, as each record's tests on radicals show. Each cell has one k-point. For the same spin density a coupling goes as 1/S. Against measured couplings, HSE06's median error in size was 7% for nuclei other than transition-metal guests' own, which passed our check, and 39% for those, which missed it: d³ and d⁵ ions were too small, and the d⁷ and d⁸ ions of Co, Ni and Cu too large."], "members": [{"member": "Al_Si, S = 1/2", "note": "its own record has a further note", "HSE06": 106.0, "DD-PBE0": 92.4, "r²SCAN": 110.0}, {"member": "B_C, S = 1/2", "note": "its own record has a further note", "HSE06": 27.7, "DD-PBE0": 26.7, "r²SCAN": 31.3}, {"member": "B_Si, S = 1/2", "note": "its own record has a further note", "HSE06": 114.0, "DD-PBE0": 102.0, "r²SCAN": 127.0}]}, {"quantity": "the principal hyperfine coupling of ²⁹Si, for the shell and along the axis where it's largest in HSE06, in MHz", "methods_and_checks": ["These are calculated by DFT in VASP, in HSE06, a dielectric-dependent PBE0, r²SCAN and PBEsol, all at HSE06's static structure, with no spin–orbit coupling. Even in the hybrids, a small isotropic part can be off by tens of per cent or more for that reason, as each record's tests on radicals show. Each cell has one k-point. For the same spin density a coupling goes as 1/S. Against measured couplings, HSE06's median error in size was 7% for nuclei other than transition-metal guests' own, which passed our check, and 39% for those, which missed it: d³ and d⁵ ions were too small, and the d⁷ and d⁸ ions of Co, Ni and Cu too large."], "members": [{"member": "Al_Si, S = 1/2", "note": "its own record has a further note", "HSE06": 23.0, "DD-PBE0": 19.6, "r²SCAN": 20.3}, {"member": "B_C, S = 1/2", "note": "its own record has a further note", "HSE06": 22.8, "DD-PBE0": 20.7, "r²SCAN": 21.7}, {"member": "B_Si, S = 1/2", "note": "its own record has a further note", "HSE06": 23.1, "DD-PBE0": 20.0, "r²SCAN": 21.2}]}]}